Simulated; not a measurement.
{"formula": "Mn2Al5Ge5", "space_group": "Cmcm", "property": "orbital make-up of the electronic states", "method": {"name": "r²SCAN, with Löwdin's projections of the states", "program": "our DFT code", "known_error": "In our tests on 61 crystals, our DFT code and VASP agreed within 0.05 eV on a centre and 1 point on a share nine times in ten, but another choice of orbitals often changes a share by 10 to 60% of itself, and typically moves a centre by 0.1 eV, or by 0.3 for an early metal's d and 0.7 for a metal's p."}, "notes": ["Our DFT code projects the states on free atoms' orbitals, made orthogonal by Löwdin's method, and our own script averages over energy, so counts and shares are approximate.", "A shell's centre is the mean energy of the middle 80% of its filled states, over all its element's atoms, and its marks are the means around their 10% and 90% points. Its count includes its share of the bonds, so a formally empty shell has one too.", "Energies are from the Fermi level, and states are counted down to −12 eV, or −17 for Al 3p, Ge 4s and Ge 4p. A shell may have gaps between its marks, so its centre is a mean and needn't be a level. Weight in a distant band can pull a mark far out, and the centre too.", "Densities of states are of both spins, and are converged to about 5%, except beside narrow peaks and in dips. Those at the Fermi level are averaged over about 0.1 eV, so beside a steep edge they take in its tail.", "The rest of the states lies in shells that aren't named, such as most elements' outer s, or in no orbital, as between the atoms. Most metals' empty p shells aren't projected on, so their neighbours' counts and shares take in part of that weight.", "The remaining notes are on the crystal's structure and ground state.", "r²SCAN can give a metal moments that are too large, or that the real one lacks, and can choose the wrong order."], "structure": {"cell": {"a": 5.402, "b": 12.721, "c": 11.461}, "sites": [["Mn", "8g", 0.2499, 0.1035, 0.25], ["Al", "4c", 0, 0.2831, 0.25], ["Al", "8f", 0, 0.0458, 0.6279], ["Al", "8f", 0, 0.3333, 0.5502], ["Ge", "4c", 0, 0.7768, 0.25], ["Ge", "8f", 0, 0.1565, 0.0601], ["Ge", "8f", 0, 0.4617, 0.1316]], "relaxed_in": "r²SCAN", "starting_structure": "a guess, made by putting other elements into another crystal's structure, and relaxing or resizing it with learned potentials"}, "values": {"filled_shells": {"Mn 3d": {"electrons_per_atom": 5.9, "centre_eV": -2.55, "lower_mark_eV": -4.7, "upper_mark_eV": -0.7}, "Al 3p": {"electrons_per_atom": 1.9, "centre_eV": -5.04, "lower_mark_eV": -10.7, "upper_mark_eV": -1.1}, "Ge 4s": {"electrons_per_atom": 1.3, "centre_eV": -8.77, "lower_mark_eV": -11.5, "upper_mark_eV": -3.1}, "Ge 4p": {"electrons_per_atom": 3.0, "centre_eV": -3.68, "lower_mark_eV": -7.4, "upper_mark_eV": -0.9}}, "states_at_the_fermi_level_per_eV_per_atom": 0.34, "mean_states_per_eV_per_atom_in_ranges_from_the_fermi_level": {"−1.5 to 0 eV": 0.42, "−0.3 to 0 eV": 0.34, "0 to 0.3 eV": 0.34, "0 to 1.5 eV": 0.37}, "shares_at_the_fermi_level_percent": {"Ge 4p": 39, "Mn 3d": 26, "Al 3p": 19, "Ge 4s": 5, "the rest": 11}, "states_at_the_fermi_level_per_eV_per_atom_of_its_element": {"Mn 3d": 0.53, "Al 3p": 0.16, "Ge 4s": 0.04, "Ge 4p": 0.32}}, "ground_state": {"method": "r²SCAN", "program": "our DFT code", "energy_above_hull_meV_per_atom": 115, "magnetic_order": "antiferromagnetic"}, "notes_on_the_results": {"notes": ["Within 1.5 eV of the Fermi level the density of states, per eV and atom and averaged over about 0.1 eV, is highest (0.51) at the upper end of that range. Within 1.5 eV of the Fermi level it is lowest (0.27) at +0.40 eV."]}, "run_times": {"this_property": ["Our DFT code, r²SCAN single point with density of states (48 atoms, 63 k-points, 432-point k-mesh for the density of states, spin-polarised): 5.4 min on 16 vCPUs (AMD EPYC)."]}}